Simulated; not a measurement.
{"property": "how strain changes a point defect's energies", "host": "β-Ga2O3", "formula": "Ga2O3", "defect": "Li on a site of Ga paired with an interstitial Li", "symbol": "Li_Ga–Li_i", "method": "Plane-wave PAW DFT, in a supercell of 170 sites with one k-point away from Γ, Gaussian smearing of 0.01 eV and no symmetry, at 0 K and without vibrations, dispersion or spin–orbit coupling. Each charge starts from its own lowest site, structure and spin, which a search of many sites, rebonded shapes and random moves had found in r²SCAN and HSE06, without strain and with an older build. HSE06 relaxed the atoms to 0.005 eV/Å without strain, and to 0.01 at each strain of the series. DD-r²SCAN and r²SCAN each moved the atoms again, without strain. Each method has its own lattice and elastic constants, and its cutoff's middle is 510 eV in HSE06, 570 eV in DD-r²SCAN and 570 eV in r²SCAN. DD-r²SCAN is a dielectric-dependent global hybrid on r²SCAN, whose 26.5% of exact exchange is the inverse of r²SCAN's optical permittivity. G₀W₀ gives only the slope of the host's gap, on r²SCAN's orbitals and lattice and among 4×2×2 k-points, and warned that its gap or screening isn't converged. Each relaxed cell was searched for lower electronic states. A strained one starts from the unstrained structure and magnetic order, so another form may come lower under strain. Dipoles come from the stress less the perfect supercell's, averaged over the defect's own symmetry. Charged formation energies have Kumagai and Oba's correction, with r²SCAN's static permittivity and its slope in the strain. Their dipoles take the band edge's own slope, in place of the program's estimated offset.", "known_error": "Against measurements, and as a share of their mean size, HSE06 missed the volumes of 12 dopants in Si, Ge, GaAs and diamond by 20% on average, the pressure shifts of 16 levels in Si, Ge, GaAs and InP by 19%, and the traceless dipoles of 6 defects in Si and diamond by 26%, with every clear sign right. Most of those levels' shifts are largely the band's own. No other host was checked, and so no oxide or nitride.", "definitions": "Strain and stress are positive in tension. The conventional cell's a lies along x and its b in the plane of x and y, and tensors are listed as xx, yy, zz, yz, xz and xy. The elastic dipole is minus the formation energy's slope in the strain, with the atoms' chemical potentials fixed. The relaxation volume is that energy's slope in the pressure, where 1 Å³ is 6.24 meV/GPa. It's the crystal's change of volume at a fixed number of sites. An atom's listed neighbours are only its nearest, and may leave out bonds that are over about a tenth longer. A charged defect's values depend on where its electrons go, and have the Fermi level tied to the valence band's top unless they name the conduction band. Where a strain splits either edge, dipoles and slopes take its mean, while the series takes the highest valence state and the lowest conduction one. Under biaxial strain the crystal is a film on the named plane with a free face, and under uniaxial stress a bar along the named direction with free sides, both by linear elasticity. The values hold only for the printed form and its copies under the host's symmetry. Any form on an unlike site or along an unlike bond wasn't strained, though it can lie close in energy and have slopes of the other sign.", "notes": ["By the search it can also take the charge 0, +1 and +2, at which it wasn't strained."], "host_crystal": {"space_group": "C2/m", "a_b_c_Å": {"HSE06": [12.279, 3.042, 5.808], "DD-r²SCAN": [12.163, 3.017, 5.77], "r²SCAN": [12.256, 3.04, 5.809]}, "β_in_HSE06_degrees": 103.8, "volume_per_atom_Å3": {"HSE06": 10.53, "DD-r²SCAN": 10.28, "r²SCAN": 10.51}, "bulk_modulus_GPa": {"HSE06": 181, "DD-r²SCAN": 197, "r²SCAN": 181}, "elastic_constants_in_HSE06_GPa": {"C11": 246, "C12": 127, "C13": 135, "C15": -19, "C22": 357, "C23": 81, "C25": 14, "C33": 358, "C35": 8, "C44": 52, "C46": 18, "C55": 76, "C66": 99}, "band_gap_eV": {"HSE06": 4.19, "DD-r²SCAN": 5.74, "r²SCAN": 3.02}, "gap_under_pressure_meV_per_GPa": {"HSE06": 46.3, "DD-r²SCAN": 44.7, "r²SCAN": 45.0, "G₀W₀": 53.8}, "dipole_to_add_per_unit_charge_for_the_conduction_band_in_HSE06_eV": [8.4, 7.8, 9.0, 0.0, -0.6, 0.0]}, "states": [{"charge": -1, "net_spin_μB": 0, "structure_in_HSE06": {"point_group_within_0.1_Å": "m", "in_words": "One Li lies between the sites, with 4 O at 1.80 to 1.99 Å, 1 Li at 2.18 Å and 1 Ga at 2.35 Å. One Li has 3 O at 1.82 to 1.97 Å and 1 Li at 2.18 Å, and lies 0.51 Å from a site of Ga, which in the perfect crystal has 6 neighbours at a mean 2.00 Å.", "nearest_atoms_Å": ["Li -0.78 0.00 0.76", "Li 0.78 0.00 -0.76", "O 0.04 -1.60 0.86", "O 0.04 1.60 0.86", "O 2.45 0.00 -0.04", "O -2.37 0.00 1.88", "O 0.57 -1.63 -1.85", "O 0.57 1.63 -1.85", "O -1.58 0.00 -1.06", "Ga -3.03 -0.01 0.10"]}, "Bader_charges_and_volumes_in_HSE06": "Li +0.87 e and 2.6 Å³; Li +0.89 e and 2.9 Å³; the perfect host's Ga +2.01 e and 7.7 Å³; the perfect host's O -1.34 e and 12.4 Å³", "elastic_dipole_eV": {"HSE06": [11.5, 6.4, 3.2, 0.0, 2.8, 0.0], "DD-r²SCAN": [12.2, 7.0, 3.2, 0.0, 2.9, 0.0], "r²SCAN": [12.0, 6.6, 2.8, 0.0, 2.9, 0.0]}, "relaxation_volume_Å3": {"HSE06": 6.9, "DD-r²SCAN": 6.8, "r²SCAN": 7.2}, "relaxation_volume_with_the_Fermi_level_at_the_conduction_band_Å3": {"HSE06": -0.5, "DD-r²SCAN": -0.4, "r²SCAN": 0.0}, "slopes_of_the_formation_energy": {"meV_per_%_of_biaxial_strain": {"(0 0 1)": {"HSE06": -163, "DD-r²SCAN": -177, "r²SCAN": -173}}, "meV_per_%_of_strain_under_uniaxial_stress": {"[1 0 0]": {"HSE06": -95, "DD-r²SCAN": -102, "r²SCAN": -102}}}}], "agreement_of_the_methods": "Each of the defect's volumes and slopes has 3 methods. Of the 3 that aren't close to zero, they agree on every sign, and their range is a median 6% of the largest size.", "series_in_HSE06": {"hydrostatic_pressure": {"volume_change_%": [-1.5, 0.0, 1.5], "pressure_GPa": [2.8, 0.0, -2.63], "band_gap_eV": [4.316, 4.19, 4.065], "charge_-1": {"change_in_formation_energy_meV": [119, 0, -120], "mean_distance_from_Li_to_its_4_nearest_O_Å": [1.87, 1.885, 1.9], "mean_distance_from_Li_to_its_3_nearest_O_Å": [1.907, 1.919, 1.931]}}, "biaxial_strain_on_(0 0 1)": {"strain_%": [-2.0, -1.0, 0.0, 1.0, 2.0], "stress_GPa": [-7.17, -3.62, 0.0, 3.62, 7.17], "volume_change_per_unit_strain": 1.39, "band_gap_eV": [4.386, 4.293, 4.19, 4.038, 3.861], "rise_of_the_valence_top_beyond_its_mean_slope_meV": [-2, -1, 0, 41, 98], "charge_-1": {"change_in_formation_energy_meV": [347, 168, 0, -204, -422], "mean_distance_from_Li_to_its_4_nearest_O_Å": [1.862, 1.873, 1.885, 1.897, 1.91], "mean_distance_from_Li_to_its_3_nearest_O_Å": [1.875, 1.897, 1.919, 1.942, 1.967]}}, "uniaxial_stress_along_[1 0 0]": {"strain_%": [-1.0, 0.0, 1.0], "stress_GPa": [-1.6, 0.0, 1.59], "volume_change_per_unit_strain": 0.39, "band_gap_eV": [4.221, 4.19, 4.157], "charge_-1": {"change_in_formation_energy_meV": [95, 0, -100], "mean_distance_from_Li_to_its_4_nearest_O_Å": [1.887, 1.885, 1.884], "mean_distance_from_Li_to_its_3_nearest_O_Å": [1.905, 1.919, 1.932]}}}, "run_times": ["HSE06 relaxation and search for lower states of the perfect supercell, in the DFT code (170 atoms): 29 s on one H200.", "HSE06 relaxation and search for lower states, in the DFT code (171 atoms): 32 s on one H100.", "HSE06 relaxations and searches for lower states under strain of the perfect supercell, in the DFT code, 2 runs (170 atoms): 53 to 57 s each on one H200.", "HSE06 relaxations and searches for lower states under strain of the perfect supercell, in the DFT code (170 atoms): 91 s on one H100.", "HSE06 relaxations and searches for lower states under strain, in the DFT code (171 atoms): 210 s on one H100.", "DD-r²SCAN relaxation and search for lower states of the perfect supercell, in the DFT code (170 atoms): 42 s on one H200.", "DD-r²SCAN relaxation and search for lower states, in the DFT code (171 atoms): 48 s on one H100.", "r²SCAN relaxation and search for lower states of the perfect supercell, in the DFT code (170 atoms): 139 s on 8 vCPUs (AMD EPYC).", "r²SCAN relaxation and search for lower states, in the DFT code (171 atoms): 213 s on 8 vCPUs (AMD EPYC 9755)."]}